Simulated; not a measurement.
{"series": "Adsorption of the hydrides of Si, P, S and Cl on hydroxylated monoclinic ZrO₂(-111), with 4.5 bridging OH per nm²", "what_changes": "the element", "about": "These values are gathered from the members' own records, and the series may have further members that aren't given here. A pair of members is compared in the methods that have both. The methods disagree on it if two put it in opposite orders, each by more than any stated margin, and it's otherwise too close to tell if one is within that margin. Signs are counted likewise. A percentage is null where the mean size is within the margin. Agreement between methods doesn't show that they're right.", "quantities": [{"quantity": "adsorption energy, in eV", "methods_and_checks": ["Plane-wave PAW DFT, with one adsorbate in a periodic slab's cell. A learned potential proposed the poses, r²SCAN+rVV10 relaxed the best, and the other functionals took its lowest structure, which they relaxed again on metals and left as it was elsewhere, so another form may be lower in them. Each value is for the lowest structure found in which the adsorbate stays whole, counted from the clean slab and the free adsorbate, and is negative for binding. A member that reacted in every start, or in effect in its lowest structure, is missing. Reactions weren't searched for and no barrier was calculated, so a member with no remark on a lower product may be only metastable too. Members can also differ in their cell, as each one's coverage shows, and unlike surfaces in their slab's thickness and in how fully they're ended."], "members": [{"member": "SiH4", "note": "0.8 per nm²; H bonded to the surface's Zr at 2.04 Å, with 1 Zr–O bond of the slab opened; its class is unchecked against measurements", "r²SCAN+rVV10": -0.84, "rev-vdW-DF2": -0.53, "RPBE-D3": -0.41, "HSE06-D3": -1.15, "ωB97M-V": -0.77}, {"member": "PH3", "note": "0.8 per nm²; P bonded to the surface's Zr at 2.95 Å; its class is unchecked against measurements", "r²SCAN+rVV10": -0.6, "rev-vdW-DF2": -0.53, "RPBE-D3": -0.51, "HSE06-D3": -0.72, "ωB97M-V": -0.62}, {"member": "H2S", "note": "0.8 per nm²; S bonded to the surface's Zr at 2.92 Å, hydrogen-bonded; the search also met a lower product of a reaction, at -1.19 eV in r²SCAN+rVV10; its class is unchecked against measurements", "r²SCAN+rVV10": -0.72, "rev-vdW-DF2": -0.63, "RPBE-D3": -0.61, "HSE06-D3": -0.79, "ωB97M-V": -0.71}], "agreement": {"margin": 0.05, "all methods": {"on_each_member's_sign": {"agree": 3, "disagree": 0}, "on_each_pair's_order": {"agree": 1, "disagree": 2}}, "rev-vdW-DF2 against r²SCAN+rVV10": {"on_each_member's_sign": {"agree": 3, "disagree": 0}, "on_each_pair's_order": {"agree": 1, "disagree": 1, "too_close_to_tell": 1}, "mean_difference": 0.157, "mean_absolute_difference_as_percent_of_the_mean_size": 21.8, "mean_absolute_difference_in_changes_between_members_as_percent_of_their_mean_size": 100.0}, "RPBE-D3 against r²SCAN+rVV10": {"on_each_member's_sign": {"agree": 3, "disagree": 0}, "on_each_pair's_order": {"agree": 1, "disagree": 2}, "mean_difference": 0.21, "mean_absolute_difference_as_percent_of_the_mean_size": 29.2, "mean_absolute_difference_in_changes_between_members_as_percent_of_their_mean_size": 141.7}, "HSE06-D3 against r²SCAN+rVV10": {"on_each_member's_sign": {"agree": 3, "disagree": 0}, "on_each_pair's_order": {"agree": 3, "disagree": 0}, "mean_difference": -0.167, "mean_absolute_difference_as_percent_of_the_mean_size": 23.1, "mean_absolute_difference_in_changes_between_members_as_percent_of_their_mean_size": 100.0}, "ωB97M-V against r²SCAN+rVV10": {"on_each_member's_sign": {"agree": 3, "disagree": 0}, "on_each_pair's_order": {"agree": 3, "disagree": 0}, "mean_difference": 0.02, "mean_absolute_difference_as_percent_of_the_mean_size": 4.6, "mean_absolute_difference_in_changes_between_members_as_percent_of_their_mean_size": 37.5}}}]}